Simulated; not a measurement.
{"series": "N₂ molecules in amorphous In–Ga–Zn oxide (In:Ga:Zn = 3:1:1)", "what_changes": "the site", "about": "These values are gathered from the members' own records, and the series may have further members that aren't given here. A pair of members is compared in the methods that have both. The methods disagree on it if two put it in opposite orders, each by more than any stated margin, and it's otherwise too close to tell if one is within that margin. Signs are counted likewise. A percentage is null where the mean size is within the margin. Agreement between methods doesn't show that they're right.", "quantities": [{"quantity": "the barrier of the lowest hop found at charge 0 (N₂ moves to another place), in eV", "methods_and_checks": ["Plane-wave PAW DFT in our DFT code, in periodic amorphous cells of about 72 metal atoms that a learned potential quenched and r²SCAN relaxed. r²SCAN found the structures, and the hybrids are single points there. DD-PBE0 has 1/ε∞ of exact exchange, and HISS is a double range-separated hybrid. Each site is an O that was chosen beside its cell's widest void. \"HSE06, relaxed\" is no single point, but has each structure converged again in HSE06. At each charge DFT relaxed starting structures about the site. Where a first round of those gave a form of the wanted sort, with an even number of electrons, a learned potential proposed more. The lowest form of that sort was taken, which needn't be the lowest in the cell. Where hops were searched, it then settled, step by step, into any lower minimum that it reaches with its charge kept, either over less than 0.2 eV or, if that minimum is no hop away, by a way no higher than its lowest hop. The film wasn't annealed about it. Only whole, neutral N₂ was searched. The first starts lay within about 3.5 Å of the chosen O, and were followed wherever they relaxed to. No dispersion correction was added, which would lower a molecule's energy in the film. Its turning and rattling are treated as harmonic vibrations, which is crude in a wide void. A hop moves the defect by over 1.5 Å, or changes which anions are bonded to each other. It keeps its charge all the way, and in r²SCAN has a barrier back of at least 0.15 eV. Ways on which the charge leaves for a band weren't aimed at, and don't count. A hop may only cross the void that it's in, and leaving that can take several times as much, so the lowest doesn't show how mobile it is. It starts beside its cell's widest void, so the barriers to leaving that are probably higher than those between narrower places. A hop's barrier is r²SCAN's highest saddle over the start, with no zero-point energy or correction for images. Where it has several, those within 0.1 eV of that one were tested too, and some lower ones, as where its prefactor is large. Its rate adds the waiting time over any of them that lengthens the wait by a quarter or more in some method. An untested one may still be the slowest. A rate is along that one way, and counts no time in any minimum but the start. A hop's end may fall further. A single hop may be undone, so these aren't the activation energies of diffusion. A hop is a site's lowest of its sort in r²SCAN, even where the defect would sooner ionise. A site has no value where none of that sort was converged, and may have none where its search suggests a lower one, so those that have one needn't be typical. Nor has it one in a method in which the hop is shallow, with a filled level at its start or a counted saddle over the conduction edge or within 0.3 eV of it. Of a site's hops that end with the same sort of bonds among anions, only the lowest counts, and none does where a lower way was left unjoined. At 14 sites of seven such defects in two compositions, r²SCAN's search was repeated with about twice the starts and paths. Two, of F and Cl in an O's place, found lower starts and hadn't ended. Of the others' 14 lowest barriers, eight stayed within 0.05 eV, and six fell, by 3 to 23%, so a lower hop is often missed. Converged again in cells four times as large, in r²SCAN at the lower cutoff, 13 barriers moved by 0.06 eV (root mean square; 4% of their mean), and one of them by about 20%. Another, which moves 26 atoms, didn't converge there. At the same structures, 94 r²SCAN barriers, none of them O₂'s, differed in VASP by 0.05 eV (root mean square; 4% of their mean), and the oxide ion's by 9%. Against the RPA at the same structures, 131 barriers of F, Cl, N₂ and the oxide ion differed by 8% in r²SCAN, 4% in HSE06, 5% in DD-PBE0 and 14% in HISS (root mean squares, over their mean of 1.3 eV). These defects' prefactors weren't tested, and nor was the harmonic approximation. We know of no measured barrier or rate that is surely this defect's, so these values are unchecked."], "members": [{"member": "cell 1, site 111", "r²SCAN": 2.04, "HSE06": 1.98, "DD-PBE0": 1.97, "HISS": 1.96, "HSE06, relaxed": 1.96}, {"member": "cell 2, site 113", "r²SCAN": 2.58, "HSE06": 2.52, "DD-PBE0": 2.51, "HISS": 2.41, "HSE06, relaxed": 2.52}, {"member": "cell 3, site 85", "r²SCAN": 2.59, "HSE06": 2.66, "DD-PBE0": 2.66, "HISS": 2.65, "HSE06, relaxed": 2.66}, {"member": "cell 4, site 103", "r²SCAN": 3.14, "HSE06": 3.39, "DD-PBE0": 3.41, "HISS": 3.71, "HSE06, relaxed": 3.35}, {"member": "cell 5, site 159", "r²SCAN": 0.98, "HSE06": 1.01, "DD-PBE0": 1.01, "HISS": 1.08, "HSE06, relaxed": 0.99}, {"member": "cell 6, site 88", "r²SCAN": 2.43, "HSE06": 2.41, "DD-PBE0": 2.4, "HISS": 2.34, "HSE06, relaxed": 2.41}, {"member": "cell 7, site 97", "r²SCAN": 2.05, "HSE06": 1.92, "DD-PBE0": 1.92, "HISS": 1.86, "HSE06, relaxed": 1.94}], "agreement": {"margin": 0.05, "all methods": {"on_each_member's_sign": {"agree": 7, "disagree": 0}, "on_each_pair's_order": {"agree": 19, "disagree": 0, "too_close_to_tell": 2}}, "HSE06 against r²SCAN": {"on_each_member's_sign": {"agree": 7, "disagree": 0}, "on_each_pair's_order": {"agree": 19, "disagree": 0, "too_close_to_tell": 2}, "mean_difference": 0.0114, "mean_absolute_difference_as_percent_of_the_mean_size": 3.9, "mean_absolute_difference_in_changes_between_members_as_percent_of_their_mean_size": 18.4}, "DD-PBE0 against r²SCAN": {"on_each_member's_sign": {"agree": 7, "disagree": 0}, "on_each_pair's_order": {"agree": 19, "disagree": 0, "too_close_to_tell": 2}, "mean_difference": 0.01, "mean_absolute_difference_as_percent_of_the_mean_size": 4.2, "mean_absolute_difference_in_changes_between_members_as_percent_of_their_mean_size": 19.5}, "HISS against r²SCAN": {"on_each_member's_sign": {"agree": 7, "disagree": 0}, "on_each_pair's_order": {"agree": 19, "disagree": 0, "too_close_to_tell": 2}, "mean_difference": 0.0286, "mean_absolute_difference_as_percent_of_the_mean_size": 8.0, "mean_absolute_difference_in_changes_between_members_as_percent_of_their_mean_size": 36.6}, "HSE06, relaxed against r²SCAN": {"on_each_member's_sign": {"agree": 7, "disagree": 0}, "on_each_pair's_order": {"agree": 19, "disagree": 0, "too_close_to_tell": 2}, "mean_difference": 0.00286, "mean_absolute_difference_as_percent_of_the_mean_size": 3.5, "mean_absolute_difference_in_changes_between_members_as_percent_of_their_mean_size": 16.4}}}, {"quantity": "the formation energy at charge 0, in eV", "methods_and_checks": ["Plane-wave PAW DFT in our DFT code, in periodic amorphous cells of about 72 metal atoms that a learned potential quenched and r²SCAN relaxed. r²SCAN found the structures, and the hybrids are single points there. DD-PBE0 has 1/ε∞ of exact exchange, and HISS is a double range-separated hybrid. Each site is an O that was chosen beside its cell's widest void. \"HSE06, relaxed\" is no single point, but has each structure converged again in HSE06. At each charge DFT relaxed starting structures about the site. Where a first round of those gave a form of the wanted sort, with an even number of electrons, a learned potential proposed more. The lowest form of that sort was taken, which needn't be the lowest in the cell. Where hops were searched, it then settled, step by step, into any lower minimum that it reaches with its charge kept, either over less than 0.2 eV or, if that minimum is no hop away, by a way no higher than its lowest hop. The film wasn't annealed about it. Only whole, neutral N₂ was searched. The first starts lay within about 3.5 Å of the chosen O, and were followed wherever they relaxed to. No dispersion correction was added, which would lower a molecule's energy in the film. Its turning and rattling are treated as harmonic vibrations, which is crude in a wide void. A formation energy counts from the free molecule at rest. A site that has no such form, as one that traps nothing, has no value. At 30 sites of ten such defects in three compositions, r²SCAN's search was repeated with up to twice the starts and other random shakes. Of their 55 forms, 51 kept their energy within 0.05 eV. The other four differed by 0.3 to 0.5 eV (20 to 35% of r²SCAN's mean gap), two each way, so a search can miss a lower form. In cells four times as large, relaxed again in r²SCAN at the lower cutoff and with no new search, 55 formation energies moved by 0.13 eV, and 39 levels by 0.12 (root mean squares; both about 9% of that gap). Those of charged added O, of two holes and of two trapped electrons moved by up to 0.5. At the same structures, 16 r²SCAN levels differed in VASP by 0.04 eV, and 47 formation energies by 0.08 (root mean squares; 3 and 6% of that gap). No energy or level of this defect in an amorphous film was compared with a measurement, so those and their trends with composition are unchecked."], "members": [{"member": "cell 1, site 111", "r²SCAN": 0.55, "HSE06": 0.89, "DD-PBE0": 0.87, "HISS": 0.74, "HSE06, relaxed": 0.89}, {"member": "cell 2, site 113", "r²SCAN": 0.1, "HSE06": 0.4, "DD-PBE0": 0.38, "HISS": 0.25, "HSE06, relaxed": 0.4}, {"member": "cell 3, site 85", "r²SCAN": 0.76, "HSE06": 1.1, "DD-PBE0": 1.07, "HISS": 0.93, "HSE06, relaxed": 1.1}, {"member": "cell 4, site 103", "r²SCAN": 0.71, "HSE06": 1.04, "DD-PBE0": 1.02, "HISS": 0.87, "HSE06, relaxed": 1.03}, {"member": "cell 5, site 159", "r²SCAN": 1.34, "HSE06": 1.71, "DD-PBE0": 1.68, "HISS": 1.56, "HSE06, relaxed": 1.7}, {"member": "cell 6, site 88", "r²SCAN": 1.02, "HSE06": 1.44, "DD-PBE0": 1.43, "HISS": 1.4, "HSE06, relaxed": 1.44}, {"member": "cell 7, site 97", "r²SCAN": 1.15, "HSE06": 1.59, "DD-PBE0": 1.57, "HISS": 1.5, "HSE06, relaxed": 1.58}, {"member": "cell 8, site 92", "r²SCAN": 1.2, "HSE06": 1.55, "DD-PBE0": 1.52, "HISS": 1.35, "HSE06, relaxed": 1.55}], "agreement": {"margin": 0.05, "all methods": {"on_each_member's_sign": {"agree": 8, "disagree": 0}, "on_each_pair's_order": {"agree": 25, "disagree": 0, "too_close_to_tell": 3}}, "HSE06 against r²SCAN": {"on_each_member's_sign": {"agree": 8, "disagree": 0}, "on_each_pair's_order": {"agree": 26, "disagree": 0, "too_close_to_tell": 2}, "mean_difference": 0.361, "mean_absolute_difference_as_percent_of_the_mean_size": 42.3, "mean_absolute_difference_in_changes_between_members_as_percent_of_their_mean_size": 11.3}, "DD-PBE0 against r²SCAN": {"on_each_member's_sign": {"agree": 8, "disagree": 0}, "on_each_pair's_order": {"agree": 26, "disagree": 0, "too_close_to_tell": 2}, "mean_difference": 0.339, "mean_absolute_difference_as_percent_of_the_mean_size": 39.7, "mean_absolute_difference_in_changes_between_members_as_percent_of_their_mean_size": 11.6}, "HISS against r²SCAN": {"on_each_member's_sign": {"agree": 8, "disagree": 0}, "on_each_pair's_order": {"agree": 25, "disagree": 0, "too_close_to_tell": 3}, "mean_difference": 0.221, "mean_absolute_difference_as_percent_of_the_mean_size": 25.9, "mean_absolute_difference_in_changes_between_members_as_percent_of_their_mean_size": 20.8}, "HSE06, relaxed against r²SCAN": {"on_each_member's_sign": {"agree": 8, "disagree": 0}, "on_each_pair's_order": {"agree": 26, "disagree": 0, "too_close_to_tell": 2}, "mean_difference": 0.358, "mean_absolute_difference_as_percent_of_the_mean_size": 41.9, "mean_absolute_difference_in_changes_between_members_as_percent_of_their_mean_size": 11.0}}}]}